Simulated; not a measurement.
{"property": "segregation of a dopant, solute or vacancy to a planar fault", "host": "InN", "host_structure": "wurtzite", "fault": "I2 stacking fault on (0 0 0 1)", "guest": "As on a site of In, at a charge of +2", "series": ["Guests on sites of In at the I2 stacking fault on (0 0 0 1) in wurtzite InN"], "definition": "A segregation energy is that of the cell with the guest at a site, less that with it at the reference, 11.1 Å from the fault's middle. A negative one means that the fault binds the guest. The cell has a uniform background of opposite charge, and no free carriers. The record is for this charge alone, which needn't be the stable one. The fault is polar: in r²SCAN an electron's potential energy steps by −0.19 eV across it, as the height rises towards the cation face. So a guest of charge +2 lies 0.380 eV higher anywhere above the fault, until free carriers screen the step. Its energies are shifted to count from the crystal on the other side, with the repeated cell's own field taken out. Every method takes r²SCAN's step, so they agree more than they otherwise would.", "method": "r²SCAN, with plane waves and PAW, in a fixed periodic cell of 192 sites, in which the faults lie 23 Å apart and the guest 12.3 Å from its images. The learned potential PET-MAD, which knows no charge, relaxed 24 starts, with the guest or its neighbours pushed off each site. r²SCAN relaxed every atom, from each ideal site, shaken and without symmetry. The plane waves faded out smoothly about a cutoff of 510 eV, with Gaussian smearing of 0.01 eV, and energies are taken to zero width. The k-mesh was 2×2×1, shifted off Γ. The DFT code's search for lower electronic states ran on each final structure, and included magnetic ones. HSE06 and PBEsol repeated the main sites as single points on r²SCAN's structures, at 480 and 480 eV. The structures were scaled by 0.998 for PBEsol, which brings the pure host to that functional's own volume. There is no spin–orbit coupling, and no vibration or temperature. Neighbours are listed out to 2.64 Å, or to 1.22 times the nearest one's distance if that is more.", "known_errors": "No segregation energy has been checked against a measurement. Wider or longer cells moved ten guests' energies by 0.003 eV (3%) on average, and at most by 0.019. A search with about three times the starts, and harder shakes, changed one of 32 cases drawn at random by over 0.01 eV: an interstitial H, by 0.08. None of those guests had a lone pair.", "segregation_energy_on_the_site_nearest_the_fault's_middle_eV": {"r2SCAN": 0.214, "HSE06": 0.221, "PBEsol": 0.21}, "agreement": "The methods agree on the sign. They span 0.011, or 5% of their mean size.", "lowest_site_near_the_fault": {"height_ang": -5.39, "segregation_energy_eV": {"r2SCAN": -0.001, "HSE06": -0.012, "PBEsol": 0.009}}, "sites": [{"height_ang": 0.35, "segregation_energy_eV": {"r2SCAN": 0.214, "HSE06": 0.221, "PBEsol": 0.21}, "r2SCAN": {"without_the_guest": {"stacking": "cubic", "neighbours_ang": "3 N at 2.166, 1 N at 2.174", "bader_charge_e": 1.54}, "neighbours_ang": "4 N at 1.857", "move_off_the_site_ang": 0.0, "bader_charge_e": 2.12, "gap_on_a_mesh_that_misses_the_band_edges_eV": 0.9}}, {"height_ang": -2.53, "segregation_energy_eV": {"r2SCAN": 0.045, "HSE06": 0.041, "PBEsol": 0.048}, "r2SCAN": {"without_the_guest": {"stacking": "cubic", "neighbours_ang": "3 N at 2.164, 1 N at 2.174", "bader_charge_e": 1.55}, "neighbours_ang": "4 N at 1.856", "move_off_the_site_ang": 0.0, "bader_charge_e": 2.13, "gap_on_a_mesh_that_misses_the_band_edges_eV": 0.97}}, {"height_ang": 3.22, "segregation_energy_eV": {"r2SCAN": 0.362}, "r2SCAN": {"without_the_guest": {"stacking": "hexagonal", "neighbours_ang": "4 N at 2.165", "bader_charge_e": 1.54}, "neighbours_ang": "4 N at 1.856", "move_off_the_site_ang": 0.01, "bader_charge_e": 2.13, "gap_on_a_mesh_that_misses_the_band_edges_eV": 0.88}}, {"height_ang": -5.39, "segregation_energy_eV": {"r2SCAN": -0.001, "HSE06": -0.012, "PBEsol": 0.009}, "r2SCAN": {"without_the_guest": {"stacking": "hexagonal", "neighbours_ang": "3 N at 2.163, 1 N at 2.168", "bader_charge_e": 1.55}, "neighbours_ang": "4 N at 1.855", "move_off_the_site_ang": 0.01, "bader_charge_e": 2.14, "gap_on_a_mesh_that_misses_the_band_edges_eV": 1.02}}, {"height_ang": 8.95, "segregation_energy_eV": {"r2SCAN": 0.382}, "r2SCAN": {"without_the_guest": {"stacking": "hexagonal", "neighbours_ang": "3 N at 2.163, 1 N at 2.168", "bader_charge_e": 1.55}, "neighbours_ang": "4 N at 1.855", "move_off_the_site_ang": 0.0, "bader_charge_e": 2.14, "gap_on_a_mesh_that_misses_the_band_edges_eV": 0.94}}, {"height_ang": -11.12, "role": "the reference", "stands_at_eV": 0.0, "r2SCAN": {"without_the_guest": {"stacking": "hexagonal", "neighbours_ang": "3 N at 2.163, 1 N at 2.168", "bader_charge_e": 1.55}, "neighbours_ang": "4 N at 1.855", "move_off_the_site_ang": 0.0, "bader_charge_e": 2.14, "gap_on_a_mesh_that_misses_the_band_edges_eV": 0.99}}], "clean_fault_r2SCAN": {"energy_mJ_per_m2": 83.4, "expansion_along_the_normal_ang": 0.038, "volume_for_each_site_ang3": 15.62}, "perfect_crystal_r2SCAN": {"space_group": "P6_3mc (186)", "unstrained_cell_to_which_the_indices_refer": {"a_ang": 3.548, "b_ang": 3.548, "c_ang": 5.722, "alpha": 90.0, "beta": 90.0, "gamma": 120.0}, "bulk_modulus_at_fixed_shape_and_sites_GPa": 140, "unstrained_gap_eV": 0.08}, "structures_r2SCAN": {"about": "The atoms are those nearest the guest, in Å from it, with z along the fault's normal.", "cell_ang": [[10.643, -6.145, 0.0], [0.0, 12.289, 0.0], [-1.774, -1.024, 22.926]], "at_a_height_of_0.35_ang": ["As 0.000 0.000 0.000", "N -1.519 -0.877 -0.610", "N 0.000 0.000 1.857", "N 0.000 1.754 -0.610", "N 1.519 -0.877 -0.610", "In -1.786 1.031 2.831", "In 0.000 -2.062 2.831", "In 1.786 1.031 2.831", "In -1.734 -1.001 -2.895", "In 0.000 2.003 -2.895", "In 1.734 -1.001 -2.895", "In 1.793 3.037 0.009", "In 3.527 0.034 0.009", "In -1.734 -3.071 0.009", "In 1.734 -3.071 0.009", "In -3.526 0.034 0.009", "In -1.793 3.038 0.009"], "at_the_reference": ["As 0.000 0.000 0.000", "N 0.000 0.000 1.853", "N 1.518 0.876 -0.610", "N 0.000 -1.753 -0.610", "N -1.518 0.877 -0.610", "In 1.786 1.031 2.818", "In -1.786 1.031 2.818", "In 0.000 -2.063 2.818", "In 1.738 1.003 -2.885", "In 0.000 -2.007 -2.885", "In -1.738 1.003 -2.886", "In 1.730 3.075 0.004", "In 3.528 -0.040 0.004", "In -1.798 -3.036 0.005", "In 1.798 -3.036 0.005", "In -3.528 -0.039 0.005", "In -1.730 3.075 0.004", "N 0.000 0.000 -3.602"]}, "run_times": ["r²SCAN relaxation of the perfect crystal, in the DFT code (4 atoms): 14 s on 8 vCPUs (AMD EPYC).", "r²SCAN relaxation of a fault, with single points of it and of the perfect crystal, in the DFT code, 2 runs (16 to 36 atoms): 78 to 188 s each on 16 vCPUs (AMD EPYC).", "a search of a guest's sites and forms on the learned potential PET-MAD (192 atoms): 138 s on 16 vCPUs (AMD EPYC).", "r²SCAN runs of the wide cell without a guest, in the DFT code, 2 runs (192 atoms): 32 to 160 s each on 16 vCPUs (AMD EPYC).", "r²SCAN relaxation and single point of a guest at one site, in the DFT code, 6 runs (192 atoms): 954 to 1,298 s each on 16 vCPUs (AMD EPYC 9755).", "HSE06 single points on r²SCAN's structures, in the DFT code (192 atoms): 108 s on one H100.", "PBEsol search for the perfect crystal's volume, in the DFT code (4 atoms): 5 s on 8 vCPUs (AMD EPYC).", "PBEsol single points on r²SCAN's structures, in the DFT code, 4 runs (192 atoms): 516 to 597 s each on 16 vCPUs (AMD EPYC 9755)."]}